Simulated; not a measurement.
{"material": "amorphous As₂₀Ge₁₂Si₉Se₃₉.₅Te₁₉.₅", "family": "chalcogenide glasses", "design": {"Ge": 12, "As": 20, "Sb": 0, "Si": 9, "Ga": 0, "chalcogens": {"Se": 67, "Te": 33}}, "nominal_atomic_percent": {"As": 20, "Ge": 12, "Si": 9, "Se": 39.53, "Te": 19.47}, "method": "One small cell of this glass, which a learned potential quenched from the melt. r²SCAN-D3 in the DFT code relaxed the atoms without spin, in a cell whose volume the potential had set, and HSE06 was run on the result. A gap lies between a cell's highest filled and lowest empty levels at Γ. The gap without tail states leaves about four orbitals per hundred atoms out of each band. The formation energy is from the elements' crystals, with no correction. The quench is many orders of magnitude faster than any real melt's, and the glass has no hydrogen or pores, so a deposited film may be denser or lighter. This composition may crystallise or unmix when it is really melted. In tests r²SCAN-D3 lowered the potential's resting cells by 20 to 75 meV/atom, so the potential's structures are approximate.", "check_against_measurements": "None of these values has been checked against measurements.", "atoms_in_the_cell": {"As": 16, "Ge": 10, "Se": 32, "Si": 7, "Te": 16}, "shows_crystalline_order": false, "formation_energy_ev_per_atom": -0.105, "r2scan_gap_ev": 0.824, "r2scan_gap_without_tail_states_ev": 1.587, "hse06_gap_ev": 1.264, "hse06_gap_without_tail_states_ev": 2.066, "relaxation": {"converged": true, "steps": 9, "energy_change_ev": -0.933, "largest_force_left_ev_per_angstrom": 0.057}, "structure_from_the_learned_potential": {"cubic_cell_side_angstrom": 13.758, "positions_angstrom": {"As": [[1.369, 4.699, 6.525], [4.403, 1.742, 1.988], [2.995, 9.037, 4.786], [0.609, 1.267, 7.543], [11.712, 4.693, 2.299], [9.076, 5.986, 4.914], [5.763, 3.764, 2.341], [11.658, 6.19, 0.244], [5.902, 8.908, 11.172], [13.594, 13.748, 3.377], [5.502, 9.443, 4.906], [2.331, 2.432, 6.099], [10.888, 8.698, 2.616], [0.553, 6.953, 2.778], [12.818, 8.152, 1.151], [12.441, 9.892, 4.176]], "Ge": [[13.228, 1.421, 1.42], [11.062, 10.179, 6.258], [10.134, 13.602, 10.247], [8.975, 12.529, 7.061], [11.034, 0.266, 5.215], [8.662, 2.551, 11.258], [3.983, 12.173, 3.275], [9.391, 8.203, 8.858], [1.697, 7.502, 10.014], [8.44, 6.396, 12.155]], "Se": [[11.367, 12.776, 3.229], [7.303, 4.454, 5.614], [4.15, 2.907, 7.651], [5.83, 10.74, 2.929], [7.603, 10.553, 11.871], [3.09, 5.568, 10.018], [13.406, 3.459, 12.099], [2.395, 11.373, 4.85], [8.002, 12.793, 9.145], [6.325, 7.499, 3.706], [13.207, 6.921, 10.591], [8.97, 0.497, 12.364], [2.999, 2.247, 12.138], [1.69, 8.8, 8.036], [10.226, 7.97, 11.555], [4.75, 6.698, 7.047], [9.355, 4.945, 2.761], [11.157, 2.552, 1.331], [6.818, 6.724, 10.478], [10.122, 2.23, 9.44], [7.722, 7.528, 0.364], [8.703, 10.401, 5.976], [1.85, 5.89, 13.384], [1.28, 2.983, 1.741], [11.499, 12.529, 7.139], [0.537, 12.035, 9.651], [1.834, 0.257, 9.441], [2.396, 9.245, 11.485], [11.674, 8.8, 8.062], [5.275, 4.712, 0.144], [9.256, 4.269, 12.806], [13.464, 7.81, 4.877]], "Si": [[5.574, 5.841, 5.099], [3.35, 5.057, 7.806], [2.199, 10.442, 9.538], [5.167, 2.748, 12.723], [1.581, 3.6, 13.331], [13.494, 5.706, 12.517], [8.904, 9.155, 13.083]], "Te": [[11.018, 4.959, 6.407], [3.078, 12.563, 0.846], [4.25, 11.812, 8.972], [12.827, 2.099, 4.884], [9.713, 5.488, 8.729], [6.184, 0.839, 0.283], [4.975, 0.587, 4.266], [10.193, 10.585, 0.92], [2.572, 8.574, 2.266], [0.527, 11.56, 0.823], [0.017, 3.628, 8.477], [8.573, 0.852, 5.564], [5.883, 9.664, 8.658], [3.757, 4.708, 3.788], [6.234, 2.913, 10.453], [13.315, 13.679, 13.072]]}}, "structure_relaxed_by_dft": {"cubic_cell_side_angstrom": 13.758, "positions_angstrom": {"As": [[1.23, 4.71, 6.552], [4.346, 1.801, 1.858], [2.866, 9.091, 4.699], [0.434, 1.257, 7.682], [11.758, 4.594, 2.256], [9.137, 5.871, 4.931], [5.631, 3.861, 2.3], [11.632, 6.136, 0.224], [5.835, 8.856, 11.47], [0.083, 0.108, 3.378], [5.322, 9.454, 5.02], [2.146, 2.408, 6.143], [10.962, 8.714, 2.614], [0.573, 6.914, 2.69], [12.827, 8.092, 1.103], [12.611, 9.819, 4.122]], "Ge": [[13.328, 1.431, 1.376], [11.137, 10.093, 6.128], [10.331, 13.647, 10.099], [8.997, 12.376, 7.02], [11.078, 0.226, 5.147], [8.752, 2.534, 11.067], [4.131, 12.258, 3.213], [9.315, 8.552, 8.833], [1.649, 7.481, 10.053], [8.495, 6.408, 12.157]], "Se": [[11.693, 12.768, 3.21], [7.277, 4.33, 5.367], [4.014, 2.836, 7.665], [5.914, 10.716, 3.073], [7.434, 10.609, 12.125], [3.082, 5.583, 10.029], [13.479, 3.359, 12.105], [2.565, 11.472, 4.821], [8.201, 12.53, 9.146], [6.476, 7.599, 4.025], [13.161, 6.815, 10.557], [9.2, 0.558, 12.255], [3.112, 2.26, 12.194], [1.625, 8.883, 8.137], [10.132, 8.106, 11.542], [4.749, 6.599, 7.131], [9.423, 4.839, 2.735], [11.206, 2.465, 1.296], [6.741, 6.713, 10.604], [10.13, 2.243, 9.218], [7.882, 7.467, 0.451], [8.77, 10.265, 5.87], [1.857, 5.918, 13.303], [1.225, 3.14, 1.729], [11.509, 12.442, 7.049], [0.4, 12.06, 9.792], [1.621, 0.325, 9.648], [2.252, 9.209, 11.577], [11.65, 8.689, 7.904], [5.299, 4.806, 0.063], [9.406, 4.277, 12.615], [13.26, 7.553, 4.748]], "Si": [[5.578, 5.837, 5.161], [3.243, 4.984, 7.808], [2.127, 10.532, 9.675], [5.303, 2.815, 12.685], [1.644, 3.622, 13.291], [13.449, 5.621, 12.512], [8.873, 9.242, 13.186]], "Te": [[10.901, 4.871, 6.587], [3.384, 12.442, 0.697], [4.209, 11.891, 9.288], [12.755, 2.157, 4.845], [9.076, 5.862, 8.447], [6.369, 1.003, 0.337], [4.877, 0.781, 4.187], [10.21, 10.679, 0.98], [2.509, 8.693, 2.18], [0.764, 11.583, 0.892], [13.676, 3.65, 8.577], [8.581, 0.624, 5.39], [5.575, 9.528, 8.966], [3.7, 4.859, 3.818], [6.262, 2.869, 10.37], [13.443, 13.624, 13.109]]}}, "run_times": ["a learned potential's quench at 0.5 K/ps in LAMMPS, 4 melts to a run, 4 runs (400 atoms): 5,273 to 7,049 s each on 4 vCPUs (AMD EPYC).", "a learned potential's quench of 6 small cells in LAMMPS (81 atoms): 262 s on 4 vCPUs (AMD EPYC).", "r²SCAN-D3 relaxation, 6 runs (78 to 82 atoms): 150 to 410 s each on 16 vCPUs (Intel Xeon).", "r²SCAN-D3 single point, 6 runs (78 to 82 atoms): 10 to 32 s each on 16 vCPUs (AMD EPYC, Intel Xeon).", "HSE06 single point, 6 runs (78 to 82 atoms): 28 to 80 s each on 16 vCPUs (AMD EPYC, Intel Xeon)."]}